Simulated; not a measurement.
{"material": "R-3m GeSb₂Te₄(0001) on F-43m BN(110)", "family": "junctions of semiconductors and insulators", "design": {"substrate": "BN F-43m", "film": "GeSb2Te4", "fit": 1}, "method": "One abrupt interface between two stoichiometric slabs in vacuum, at 0 K, with the film strained to the substrate. Indices are on the axes of each space group's standard setting. Each crystal was relaxed beforehand in r²SCAN+rVV10 in VASP. The learned potential PET-MAD ranked its faces and endings, and with D3 chose the arrangement, and but for magnetic metals and some other magnets set the film's thinning and inner displacements and each slab's far face, which DFT holds as they are. r²SCAN+rVV10 in our DFT code (PAW, 480 eV, dipole correction) relaxed up to 6 Å on each side of the interface, and the same atoms of each slab alone, for up to three pairs of endings. The values are those of the pair with the highest work of separation less the cost of its two cuts, which is the potential's less what the bare slabs gain in DFT. Band edges are those of the unstrained bulk crystals in HSE06, plus any spin–orbit shift, lined up by the atoms' potentials in each slab's middle, and followed to the interface along any field there. The spin–orbit shifts of GeSb₂Te₄ are HSE06's own, on that build. They're how far the whole zone's edges move, against the mean potential, when the coupling is turned on.", "check_against_measurements": {"summary": "The valence offsets were compared with published measurements on 103 pairs, whatever face was measured, and the conduction offsets on 40, many of them derived from measured gaps. They were 0.91 and 0.93 eV off (root mean square). Half of the valence offsets were within 0.38 eV, but 19 missed by over 1 eV, and the worst by 3.9 eV. Sorted afterwards, those with a face that is said to be made neutral by a partly filled plane, or with a warning of a field, did no better than predicting no change, and those with a gap of over 6 eV were about 1.2 eV off. The work and the dipole are unchecked. About a fifth of the library was added after this comparison: most of its magnets, ordered alloys and semimetals, every crystal of over 24 atoms, and those with Pr, Nd or a noble gas.", "properties": {"valence offset": {"bar": "missed, with a mean error in a change of 0.92 eV, against a bar of 0.35 and 1.76 for predicting no change", "least_change_taken_as_resolved": "0.95 eV"}, "conduction offset": {"bar": "missed, with a mean error in a change of 0.70 eV, against a bar of 0.35 and 1.42 for predicting no change", "least_change_taken_as_resolved": "0.95 eV"}}}, "known_limit": "Our DFT code often warns that a k-mesh, which is shifted off Γ, lacks the crystal's symmetry. For 107 bulk crystals with that warning, the HSE06 gaps were within 0.1 eV of VASP's. Its effect on the slabs is untested.", "warnings": ["GeSb₂Te₄ is a small ordered cell, which stands for a crystal whose mixed atoms are usually disordered. Its gap and band edges may differ from a random one's by a few tenths of an eV.", "Nothing tests how far the two crystals would react in time, or whether this interface could be grown. Other faces, endings or oxygen contents can give very different values."], "caution": "Some of these results are doubtful; see the notes after them.", "substrate": {"formula": "BN", "space_group": "F-43m", "lattice_lengths_A": [3.611, 3.611, 3.611], "face": "(110)", "cells_in_the_ending": 1, "outer_planes_before_relaxing": "BN, BN at 1.3 Å, BN at 2.6 Å", "on_the_relaxed_bare_face": "each element's outermost atom lies at a depth of 0.0 Å for N and 0.2 Å for B", "hse06_gap_eV": 5.79, "r2scan_rvv10_gap_without_spin_orbit_coupling_eV": 4.96, "spin_orbit_coupling_included": false, "bare_ionisation_energy_eV": 7.95, "bare_electron_affinity_eV": 2.16}, "film": {"formula": "GeSb2Te4", "space_group": "R-3m", "lattice_lengths_A": [4.26, 4.26, 41.25], "face": "(0001)", "cells_in_the_ending": 1, "outer_planes_before_relaxing": "Te, Sb at 1.7 Å", "on_the_relaxed_bare_face": "each element's outermost atom lies at a depth of 0.0 Å for Te, 1.7 Å for Sb and 5.5 Å for Ge", "note": "The lattice lengths are the unstrained crystal's, and the bare levels the strained film's.", "hse06_gap_eV": 0.12, "r2scan_rvv10_gap_without_spin_orbit_coupling_eV": 0.31, "spin_orbit_coupling_included": true, "bare_ionisation_energy_eV": 4.42, "bare_electron_affinity_eV": 4.29}, "fit": "5 cells of GeSb₂Te₄(0001) on 8 of BN(110), with [10-10] along [001], in 73.7 Å² and 246 atoms; the film is strained by −2.1% and −4.1% in the plane and +3.3% along its normal", "values": {"valence_offset_eV": 3.36, "conduction_offset_eV": -2.31, "work_of_separation_J_per_m2": 0.36, "shortest_distance_across_A": 3.36, "interface_dipole_eV": -0.17, "alignment": "straddling (type I), with the lower conduction edge in GeSb₂Te₄ and the higher valence edge in GeSb₂Te₄"}, "standard_errors": {}, "definitions": {"valence_offset_eV": "The film's valence edge less the substrate's.", "conduction_offset_eV": "The film's conduction edge less the substrate's.", "work_of_separation_J_per_m2": "The energy to part the interface into two relaxed slabs, with the film still strained.", "shortest_distance_across_A": "The shortest distance between an atom of the substrate and one of the film.", "interface_dipole_eV": "How far joining raises the film's levels against the substrate's, from where a common vacuum level puts them."}, "search": ["the learned potential PET-MAD, with D3's dispersion, relaxed 32 placings, and has a work of separation of 0.38 J/m² for this one", "BN ends, before relaxing and in one cell of its face, in BN, BN at 1.3 Å, BN at 2.6 Å", "GeSb₂Te₄ ends, before relaxing and in one cell of its face, in Te, Sb at 1.7 Å"], "other_endings": [], "bonding": "shortest distance across 3.36 Å (Te–B, the film's atom first); contacts within 1.17 times their covalent radii and 0.7 Å of both atoms' shortest: none", "structure": {"cell_A": [[0.0, 7.221, 0.0], [-10.212, -3.611, 0.0], [0.0, 0.0, 56.0]], "symbols": "B N B N B N B N B N B N B N B N B N B N B N B N B N B N B N B N B N B N B N B N B N B N B N B N B N B N B N B N B N B N B N B N B N B N B N B N B N B N B N B N B N B N B N B N B N B N B N B N B N B N B N B N B N B N B N B N B N B N B N B N B N B N B N B N B N B N B N B N B N B N B N B N B N B N B N B N B N B N B N B N B N B N B N B N B N B N B N B N Te Sb Te Ge Te Sb Te Te Sb Te Ge Te Sb Te Te Sb Te Ge Te Sb Te Te Sb Te Ge Te Sb Te Te Sb Te Ge Te Sb Te Te Sb Te Ge Te Sb Te Te Sb Te Ge Te Sb Te Te Sb Te Ge Te Sb Te Te Sb Te Ge Te Sb Te Te Sb Te Ge Te Sb Te", "substrate_atoms": 176, "positions_from_the_learned_potential_A": [[-7.66, 3.42, 7.76], [-6.38, 2.76, 7.54], [-6.38, 1.8, 8.76], [-7.66, 0.92, 8.78], [-7.66, -0.0, 10.1], [-6.38, 2.71, 10.08], [-6.38, 1.81, 11.35], [-7.66, 0.9, 11.35], [-7.66, 3.61, 12.63], [-6.38, 2.71, 12.63], [-6.38, 1.81, 13.91], [-7.66, 0.9, 13.91], [-7.66, 0.0, 15.18], [-6.38, 2.71, 15.18], [-6.38, 1.81, 16.46], [-7.66, 0.9, 16.46], [-7.66, -0.01, 17.7], [-6.38, 2.71, 17.73], [-6.38, 1.81, 19.04], [-7.66, 0.93, 19.04], [-7.66, -0.18, 20.06], [-6.38, 2.78, 20.28], [-7.66, -0.19, 7.76], [-6.38, -0.85, 7.54], [-6.38, -1.81, 8.76], [-7.66, -2.69, 8.78], [-7.66, 3.61, 10.1], [-6.38, -0.9, 10.08], [-6.38, -1.81, 11.35], [-7.66, 4.51, 11.35], [-7.66, -0.0, 12.63], [-6.38, -0.9, 12.63], [-6.38, -1.81, 13.91], [-7.66, 4.51, 13.91], [-7.66, 3.61, 15.18], [-6.38, -0.9, 15.18], [-6.38, -1.81, 16.46], [-7.66, -2.71, 16.46], [-7.66, 3.61, 17.71], [-6.38, -0.9, 17.73], [-6.38, -1.81, 19.03], [-7.66, -2.68, 19.04], [-7.66, 3.43, 20.05], [-6.38, -0.84, 20.28], [-5.11, 3.42, 7.76], [-3.83, 2.76, 7.54], [-3.83, 1.8, 8.76], [-5.11, 0.92, 8.78], [-5.11, -0.0, 10.1], [-3.83, 2.71, 10.08], [-3.83, 1.81, 11.35], [-5.11, 0.9, 11.35], [-5.11, 3.61, 12.63], [-3.83, 2.71, 12.63], [-3.83, 1.81, 13.91], [-5.11, 0.9, 13.91], [-5.11, -0.0, 15.18], [-3.83, 2.71, 15.18], [-3.83, 1.81, 16.46], [-5.11, 0.9, 16.46], [-5.11, -0.01, 17.71], [-3.83, 2.71, 17.73], [-3.83, 1.81, 19.03], [-5.11, 0.93, 19.03], [-5.11, -0.18, 20.05], [-3.83, 2.77, 20.28], [-5.11, -0.19, 7.76], [-3.83, -0.85, 7.54], [-3.83, 5.41, 8.76], [-5.11, 4.53, 8.78], [-5.11, 3.61, 10.1], [-3.83, -0.9, 10.08], [-3.83, 5.42, 11.35], [-5.11, 4.51, 11.35], [-5.11, -0.0, 12.63], [-3.83, -0.9, 12.63], [-3.83, 5.42, 13.91], [-5.11, 4.51, 13.91], [-5.11, 3.61, 15.18], [-3.83, -0.9, 15.18], [-3.83, 5.42, 16.46], [-5.11, 4.51, 16.46], [-5.11, 3.61, 17.7], [-3.83, -0.9, 17.73], [-3.83, 5.42, 19.04], [-5.1, 4.54, 19.03], [-5.11, 3.44, 20.06], [-3.83, -0.84, 20.28], [-2.55, 3.42, 7.76], [-1.28, 2.76, 7.54], [-1.28, 1.8, 8.76], [-2.55, 0.92, 8.78], [-2.55, -0.0, 10.1], [-1.28, 2.71, 10.08], [-1.28, 1.81, 11.35], [-2.55, 0.9, 11.35], [-2.55, 3.61, 12.63], [-1.28, 2.71, 12.63], [-1.28, 1.81, 13.91], [-2.55, 0.9, 13.91], [-2.55, -0.0, 15.18], [-1.28, 2.71, 15.18], [-1.28, 1.81, 16.46], [-2.55, 0.9, 16.46], [-2.56, -0.0, 17.7], [-1.28, 2.71, 17.73], [-1.27, 1.8, 19.04], [-2.56, 0.93, 19.04], [-2.56, -0.18, 20.06], [-1.28, 2.77, 20.28], [-2.55, -0.19, 7.76], [-1.28, 6.38, 7.54], [-1.28, 5.41, 8.76], [-2.55, 4.53, 8.78], [-2.55, 3.61, 10.1], [-1.28, 6.32, 10.08], [-1.28, 5.42, 11.35], [-2.55, 4.51, 11.35], [-2.55, -0.0, 12.63], [-1.28, 6.32, 12.63], [-1.28, 5.42, 13.91], [-2.55, 4.51, 13.91], [-2.55, 3.61, 15.18], [-1.28, 6.32, 15.18], [-1.28, 5.42, 16.46], [-2.55, 4.51, 16.46], [-2.55, 3.61, 17.71], [-1.28, 6.32, 17.74], [-1.28, 5.42, 19.04], [-2.55, 4.54, 19.04], [-2.56, 3.43, 20.05], [-1.28, 6.38, 20.28], [-0.0, 3.42, 7.76], [-8.94, -0.85, 7.54], [-8.94, -1.81, 8.76], [-0.0, 0.92, 8.78], [-10.21, 3.61, 10.1], [-8.94, -0.9, 10.08], [-8.94, -1.81, 11.35], [-10.21, -2.71, 11.35], [0.0, 3.61, 12.63], [-8.94, -0.9, 12.63], [-8.94, -1.81, 13.91], [-10.21, -2.71, 13.91], [-10.21, -3.61, 15.18], [-8.94, -0.9, 15.18], [-8.94, -1.81, 16.46], [0.0, 0.9, 16.46], [-10.21, -3.61, 17.71], [-8.94, -0.9, 17.73], [-8.93, -1.81, 19.04], [-10.21, -2.68, 19.04], [-10.21, 3.43, 20.05], [-8.94, -0.83, 20.28], [-0.0, 7.03, 7.76], [-8.94, 2.76, 7.54], [-8.94, 1.8, 8.76], [-0.0, 4.53, 8.78], [-10.21, -0.0, 10.1], [-8.94, 2.71, 10.08], [-8.94, 1.81, 11.35], [-10.21, 0.9, 11.35], [0.0, 7.22, 12.63], [-8.94, 2.71, 12.63], [-8.94, 1.81, 13.91], [-10.21, 0.9, 13.91], [-10.21, -0.0, 15.18], [-8.94, 2.71, 15.18], [-8.94, 1.81, 16.46], [0.0, 4.51, 16.46], [-0.0, 3.6, 17.7], [-8.93, 2.71, 17.73], [-8.93, 1.81, 19.04], [-0.0, 4.54, 19.04], [-0.0, 3.44, 20.06], [-8.93, 2.77, 20.28], [-4.65, -0.28, 48.46], [-6.69, 0.94, 46.71], [-4.65, 2.16, 44.63], [-4.65, -0.22, 42.93], [-6.7, 0.98, 41.19], [-6.7, -1.42, 39.12], [-4.65, -0.21, 37.36], [-6.7, 0.95, 34.29], [-4.65, 2.17, 32.54], [-4.65, -0.23, 30.47], [-6.7, 0.98, 28.73], [-6.69, -1.41, 27.04], [-4.65, -0.16, 24.92], [-6.72, 1.06, 23.19], [-8.74, -0.28, 48.46], [-0.56, 4.55, 46.71], [-8.74, 2.16, 44.63], [-8.74, -0.22, 42.93], [-0.57, 4.59, 41.19], [-0.57, 2.19, 39.12], [-8.74, -0.21, 37.36], [-0.57, 4.57, 34.29], [-8.74, 2.17, 32.54], [-8.74, -0.23, 30.47], [-0.57, 4.59, 28.73], [-0.57, 2.19, 27.04], [-8.74, -0.18, 24.95], [-0.54, 4.66, 23.19], [-6.69, 3.33, 48.46], [-8.73, -2.67, 46.71], [-6.7, -1.45, 44.63], [-6.7, 3.39, 42.93], [-8.74, -2.63, 41.19], [-8.74, 2.19, 39.12], [-6.7, 3.41, 37.36], [-8.74, -2.66, 34.29], [-6.69, -1.44, 32.54], [-6.7, 3.38, 30.47], [-8.74, -2.63, 28.73], [-8.74, 2.2, 27.05], [-6.69, 3.44, 24.94], [-8.72, -2.56, 23.19], [-2.61, 3.33, 48.46], [-4.65, 4.55, 46.71], [-2.61, 5.77, 44.63], [-2.61, 3.39, 42.93], [-4.65, 4.59, 41.19], [-4.65, 2.19, 39.12], [-2.61, 3.41, 37.36], [-4.65, 4.57, 34.29], [-2.61, 5.78, 32.54], [-2.61, 3.38, 30.47], [-4.65, 4.59, 28.73], [-4.66, 2.2, 27.03], [-2.6, 3.43, 24.92], [-4.66, 4.65, 23.18], [-0.57, 6.94, 48.46], [-2.6, 0.94, 46.71], [-0.57, 2.16, 44.63], [-0.57, 7.0, 42.93], [-2.61, 0.98, 41.19], [-2.61, 5.8, 39.12], [-0.57, 7.02, 37.36], [-2.61, 0.95, 34.29], [-0.57, 2.17, 32.54], [-0.57, 6.99, 30.47], [-2.61, 0.98, 28.73], [-2.61, 5.82, 27.03], [-0.56, -0.16, 24.93], [-2.59, 1.03, 23.16]], "relaxed_positions_A": [[-7.66, 3.42, 7.76], [-6.38, 2.76, 7.54], [-6.38, 1.8, 8.76], [-7.66, 0.92, 8.78], [-7.66, -0.0, 10.1], [-6.38, 2.71, 10.08], [-6.38, 1.81, 11.35], [-7.66, 0.9, 11.35], [-7.66, 3.61, 12.63], [-6.38, 2.71, 12.63], [-6.38, 1.81, 13.91], [-7.66, 0.9, 13.91], [-7.66, 0.0, 15.18], [-6.38, 2.71, 15.18], [-6.38, 1.81, 16.46], [-7.66, 0.9, 16.46], [-7.66, -0.01, 17.72], [-6.38, 2.71, 17.73], [-6.38, 1.8, 19.07], [-7.66, 0.92, 19.04], [-7.66, -0.18, 20.08], [-6.38, 2.77, 20.28], [-7.66, -0.19, 7.76], [-6.38, -0.85, 7.54], [-6.38, -1.81, 8.76], [-7.66, -2.69, 8.78], [-7.66, 3.61, 10.1], [-6.38, -0.9, 10.08], [-6.38, -1.81, 11.35], [-7.66, 4.51, 11.35], [-7.66, 0.0, 12.63], [-6.38, -0.9, 12.63], [-6.38, -1.81, 13.91], [-7.66, 4.51, 13.91], [-7.66, 3.61, 15.18], [-6.38, -0.9, 15.18], [-6.38, -1.81, 16.46], [-7.66, -2.71, 16.46], [-7.66, 3.6, 17.72], [-6.38, -0.91, 17.73], [-6.38, -1.82, 19.06], [-7.66, -2.69, 19.04], [-7.66, 3.43, 20.07], [-6.38, -0.86, 20.28], [-5.11, 3.42, 7.76], [-3.83, 2.76, 7.54], [-3.83, 1.8, 8.76], [-5.11, 0.92, 8.78], [-5.11, -0.0, 10.1], [-3.83, 2.71, 10.08], [-3.83, 1.81, 11.35], [-5.11, 0.9, 11.35], [-5.11, 3.61, 12.63], [-3.83, 2.71, 12.63], [-3.83, 1.81, 13.91], [-5.11, 0.9, 13.91], [-5.11, 0.0, 15.18], [-3.83, 2.71, 15.18], [-3.83, 1.81, 16.46], [-5.11, 0.9, 16.46], [-5.11, -0.01, 17.72], [-3.83, 2.7, 17.73], [-3.83, 1.8, 19.06], [-5.11, 0.92, 19.04], [-5.11, -0.19, 20.07], [-3.83, 2.76, 20.28], [-5.11, -0.19, 7.76], [-3.83, -0.85, 7.54], [-3.83, 5.41, 8.76], [-5.11, 4.53, 8.78], [-5.11, 3.61, 10.1], [-3.83, -0.9, 10.08], [-3.83, 5.42, 11.35], [-5.11, 4.51, 11.35], [-5.11, 0.0, 12.63], [-3.83, -0.9, 12.63], [-3.83, 5.42, 13.91], [-5.11, 4.51, 13.91], [-5.11, 3.61, 15.18], [-3.83, -0.9, 15.18], [-3.83, 5.42, 16.46], [-5.11, 4.51, 16.46], [-5.1, 3.6, 17.72], [-3.83, -0.91, 17.73], [-3.83, 5.41, 19.06], [-5.11, 4.53, 19.04], [-5.11, 3.44, 20.08], [-3.83, -0.85, 20.28], [-2.55, 3.42, 7.76], [-1.28, 2.76, 7.54], [-1.28, 1.8, 8.76], [-2.55, 0.92, 8.78], [-2.55, -0.0, 10.1], [-1.28, 2.71, 10.08], [-1.28, 1.81, 11.35], [-2.55, 0.9, 11.35], [-2.55, 3.61, 12.63], [-1.28, 2.71, 12.63], [-1.28, 1.81, 13.91], [-2.55, 0.9, 13.91], [-2.55, 0.0, 15.18], [-1.28, 2.71, 15.18], [-1.28, 1.81, 16.46], [-2.55, 0.9, 16.46], [-2.56, -0.01, 17.72], [-1.28, 2.7, 17.73], [-1.28, 1.79, 19.06], [-2.56, 0.92, 19.04], [-2.55, -0.18, 20.08], [-1.28, 2.76, 20.28], [-2.55, -0.19, 7.76], [-1.28, 6.38, 7.54], [-1.28, 5.41, 8.76], [-2.55, 4.53, 8.78], [-2.55, 3.61, 10.1], [-1.28, 6.32, 10.08], [-1.28, 5.42, 11.35], [-2.55, 4.51, 11.35], [-2.55, 0.0, 12.63], [-1.28, 6.32, 12.63], [-1.28, 5.42, 13.91], [-2.55, 4.51, 13.91], [-2.55, 3.61, 15.18], [-1.28, 6.32, 15.18], [-1.28, 5.42, 16.46], [-2.55, 4.51, 16.46], [-2.55, 3.6, 17.72], [-1.28, 6.32, 17.73], [-1.28, 5.4, 19.06], [-2.55, 4.53, 19.04], [-2.56, 3.42, 20.07], [-1.28, 6.37, 20.28], [-0.0, 3.42, 7.76], [-8.94, -0.85, 7.54], [-8.94, -1.81, 8.76], [-0.0, 0.92, 8.78], [-10.21, 3.61, 10.1], [-8.94, -0.9, 10.08], [-8.94, -1.81, 11.35], [-10.21, -2.71, 11.35], [0.0, 3.61, 12.63], [-8.94, -0.9, 12.63], [-8.94, -1.81, 13.91], [-10.21, -2.71, 13.91], [-10.21, -3.61, 15.18], [-8.94, -0.9, 15.18], [-8.94, -1.81, 16.46], [0.0, 0.9, 16.46], [-10.21, -3.62, 17.72], [-8.94, -0.9, 17.73], [-8.94, -1.81, 19.06], [-10.21, -2.69, 19.04], [-10.22, 3.42, 20.07], [-8.94, -0.84, 20.28], [-0.0, 7.03, 7.76], [-8.94, 2.76, 7.54], [-8.94, 1.8, 8.76], [-0.0, 4.53, 8.78], [-10.21, -0.0, 10.1], [-8.94, 2.71, 10.08], [-8.94, 1.81, 11.35], [-10.21, 0.9, 11.35], [0.0, 7.22, 12.63], [-8.94, 2.71, 12.63], [-8.94, 1.81, 13.91], [-10.21, 0.9, 13.91], [-10.21, 0.0, 15.18], [-8.94, 2.71, 15.18], [-8.94, 1.81, 16.46], [0.0, 4.51, 16.46], [-0.01, 3.6, 17.72], [-8.94, 2.7, 17.73], [-8.94, 1.8, 19.06], [0.0, 4.53, 19.04], [-0.0, 3.43, 20.08], [-8.94, 2.76, 20.28], [-4.65, -0.33, 48.52], [-6.69, 0.89, 46.76], [-4.65, 2.11, 44.68], [-4.65, -0.27, 42.98], [-6.7, 0.93, 41.24], [-6.7, -1.47, 39.17], [-4.65, -0.25, 37.41], [-6.7, 0.91, 34.35], [-4.65, 2.12, 32.59], [-4.66, -0.28, 30.52], [-6.7, 0.93, 28.78], [-6.69, -1.46, 27.07], [-4.66, -0.21, 24.99], [-6.71, 1.01, 23.26], [-8.74, -0.33, 48.52], [-0.56, 4.5, 46.76], [-8.74, 2.11, 44.68], [-8.74, -0.27, 42.98], [-0.57, 4.54, 41.24], [-0.57, 2.14, 39.17], [-8.74, -0.25, 37.41], [-0.57, 4.52, 34.35], [-8.74, 2.12, 32.59], [-8.74, -0.28, 30.52], [-0.57, 4.54, 28.78], [-0.58, 2.15, 27.06], [-8.74, -0.22, 25.01], [-0.55, 4.61, 23.25], [-6.69, 3.28, 48.52], [-8.73, -2.72, 46.76], [-6.7, -1.5, 44.68], [-6.7, 3.34, 42.98], [-8.74, -2.68, 41.24], [-8.74, 2.14, 39.17], [-6.7, 3.36, 37.41], [-8.74, -2.7, 34.35], [-6.7, -1.49, 32.59], [-6.7, 3.33, 30.52], [-8.74, -2.68, 28.78], [-8.74, 2.15, 27.08], [-6.7, 3.39, 25.01], [-8.72, -2.6, 23.26], [-2.61, 3.28, 48.52], [-4.65, 4.5, 46.76], [-2.61, 5.72, 44.68], [-2.61, 3.34, 42.98], [-4.66, 4.54, 41.24], [-4.65, 2.14, 39.17], [-2.61, 3.36, 37.41], [-4.65, 4.52, 34.35], [-2.61, 5.73, 32.59], [-2.61, 3.33, 30.52], [-4.65, 4.54, 28.78], [-4.65, 2.15, 27.06], [-2.61, 3.39, 24.99], [-4.67, 4.61, 23.25], [-0.57, 6.89, 48.52], [-2.6, 0.89, 46.76], [-0.57, 2.11, 44.68], [-0.57, 6.95, 42.98], [-2.61, 0.93, 41.24], [-2.61, 5.75, 39.17], [-0.57, 6.97, 37.41], [-2.61, 0.91, 34.35], [-0.57, 2.12, 32.59], [-0.57, 6.94, 30.52], [-2.61, 0.93, 28.78], [-2.61, 5.76, 27.05], [-0.57, -0.22, 25.0], [-2.61, 0.99, 23.24]], "largest_force_eV_per_A": 0.169}, "notes_on_the_results": {"warnings": ["Spin–orbit coupling may close or invert GeSb₂Te₄'s gap, so its edges may be out by a few tenths of an eV.", "The comparison with measurements had no search of the whole zone, and took every spin–orbit shift from r²SCAN, so it doesn't test how the edges of GeSb₂Te₄ are found here."]}, "run_times": ["structure search with the learned potential PET-MAD and D3 (246 atoms): 776 s on 16 vCPUs (AMD EPYC).", "r²SCAN+rVV10 potentials and edges of a bulk crystal in our DFT code, 2 runs (2 to 7 atoms): 5 to 18 s each on 16 vCPUs (AMD EPYC, Intel Xeon).", "HSE06 band edges of a bulk crystal in our DFT code, 2 runs (2 to 7 atoms): 6 to 31 s each on 16 vCPUs (AMD EPYC).", "r²SCAN+rVV10 relaxation of a slab in our DFT code, 3 runs (70 to 246 atoms): 206 to 3,526 s each on 16 vCPUs (AMD EPYC, Intel Xeon).", "r²SCAN+rVV10 single point of a slab in our DFT code, 3 runs (70 to 246 atoms): 34 to 533 s each on 16 vCPUs (AMD EPYC, Intel Xeon).", "HSE06 band edges of BN, at listed points and over the zone, in our DFT code (2 atoms): 7 s on 16 vCPUs (AMD EPYC).", "HSE06 band edges of GeSb₂Te₄, at listed points and over the zone, in our DFT code (7 atoms): 35 s on 16 vCPUs (Intel Xeon).", "HSE06 band edges of GeSb₂Te₄ over the zone, without and with spin–orbit coupling, each started from r²SCAN, in our DFT code (7 atoms): 131 s on 16 vCPUs (Intel Xeon)."]}